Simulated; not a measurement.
{"property": "how strain changes a point defect's energies", "host": "silicon", "formula": "Si", "defect": "Al on a site of Si paired with N on a site of Si", "symbol": "Al_Si–N_Si", "method": "Plane-wave PAW DFT, in a supercell of 256 sites with one k-point away from Γ, Gaussian smearing of 0.01 eV and no symmetry, at 0 K and without vibrations, dispersion or spin–orbit coupling. Each charge starts from its own lowest site, structure and spin, which a search of many sites, rebonded shapes and random moves had found in r²SCAN and HSE06, without strain and with an older build. HSE06 relaxed the atoms to 0.005 eV/Å without strain, and to 0.01 at each strain of the series. DD-r²SCAN and r²SCAN each moved the atoms again, without strain. Each method has its own lattice and elastic constants, and its cutoff's middle is 510 eV in HSE06, 570 eV in DD-r²SCAN and 570 eV in r²SCAN. DD-r²SCAN is a dielectric-dependent global hybrid on r²SCAN, whose 8.5% of exact exchange is the inverse of r²SCAN's optical permittivity. G₀W₀ gives only the slope of the host's gap, on r²SCAN's orbitals and lattice and among 6×6×6 k-points, and warned that its gap or screening isn't converged. Each relaxed cell was searched for lower electronic states, with an open shell's net spin held. A strained one starts from the unstrained structure and magnetic order, so another form may come lower under strain. Dipoles come from the stress less the perfect supercell's, averaged over the defect's own symmetry. Charged formation energies have Kumagai and Oba's correction, with r²SCAN's static permittivity and its slope in the strain. Their dipoles take the band edge's own slope, in place of the program's estimated offset.", "known_error": "Against measurements, and as a share of their mean size, HSE06 missed the volumes of 12 dopants in Si, Ge, GaAs and diamond by 20% on average, the pressure shifts of 16 levels in Si, Ge, GaAs and InP by 19%, and the traceless dipoles of 6 defects in Si and diamond by 26%, with every clear sign right. Most of those levels' shifts are largely the band's own. No other host was checked, and so no oxide or nitride.", "definitions": "Strain and stress are positive in tension. The conventional cell's a lies along x and its b in the plane of x and y, and tensors are listed as xx, yy, zz, yz, xz and xy. The elastic dipole is minus the formation energy's slope in the strain, with the atoms' chemical potentials fixed. The relaxation volume is that energy's slope in the pressure, where 1 Å³ is 6.24 meV/GPa. It's the crystal's change of volume at a fixed number of sites. An atom's listed neighbours are only its nearest, and may leave out bonds that are over about a tenth longer. A charged defect's values depend on where its electrons go, and have the Fermi level tied to the valence band's top unless they name the conduction band. Where a strain splits either edge, dipoles and slopes take its mean, while the series takes the highest valence state and the lowest conduction one. Under biaxial strain the crystal is a film on the named plane with a free face, and under uniaxial stress a bar along the named direction with free sides, both by linear elasticity. Slopes are for the printed orientation under each equivalent plane or direction. The series takes at each sign the one that lowers the energy most, as if the defect could turn. Each charge is oriented and turned by itself, so the difference of two charges' printed slopes needn't be a level's.", "notes": [], "host_crystal": {"space_group": "Fd-3m", "a_b_c_Å": {"HSE06": [5.439, 5.439, 5.439], "DD-r²SCAN": [5.438, 5.438, 5.438], "r²SCAN": [5.444, 5.444, 5.444]}, "volume_per_atom_Å3": {"HSE06": 20.11, "DD-r²SCAN": 20.1, "r²SCAN": 20.17}, "bulk_modulus_GPa": {"HSE06": 98, "DD-r²SCAN": 99, "r²SCAN": 97}, "elastic_constants_in_HSE06_GPa": {"C11": 169, "C12": 63, "C44": 81}, "band_gap_eV": {"HSE06": 1.14, "DD-r²SCAN": 1.13, "r²SCAN": 0.77}, "gap_under_pressure_meV_per_GPa": {"HSE06": -17.8, "DD-r²SCAN": -17.0, "r²SCAN": -17.7, "G₀W₀": -15.4}, "dipole_to_add_per_unit_charge_for_the_conduction_band_in_HSE06_eV": [-1.7, -1.7, -1.7, 0.0, 0.0, 0.0]}, "states": [{"charge": 0, "net_spin_μB": 0, "structure_in_HSE06": {"point_group_within_0.04_Å": "3m", "in_words": "One N has 3 Si at 1.95 Å and 1 Al at 2.12 Å, and lies 0.16 Å from a site of Si, which in the perfect crystal has 4 neighbours at a mean 2.35 Å. One Al has 1 N at 2.12 Å and 3 Si at 2.47 Å, and lies 0.40 Å from a site of Si, which in the perfect crystal has 4 neighbours at a mean 2.35 Å. The host's other largest moves are Si by 0.35 Å, Si by 0.35 Å and Si by 0.35 Å.", "nearest_atoms_Å": ["Al -0.61 0.61 0.61", "N 0.61 -0.61 -0.61", "Si -0.60 -1.70 -1.70", "Si 1.70 0.60 -1.70", "Si 1.70 -1.70 0.60", "Si 0.56 2.15 2.15", "Si -2.15 2.15 -0.56", "Si -2.15 -0.56 2.15"]}, "Bader_charges_and_volumes_in_HSE06": "N -2.30 e and 18.2 Å³; Al +2.00 e and 7.7 Å³", "elastic_dipole_eV": {"HSE06": [-13.8, -13.8, -13.8, 0.4, -0.4, -0.4], "DD-r²SCAN": [-13.7, -13.7, -13.7, 0.4, -0.4, -0.4], "r²SCAN": [-13.3, -13.3, -13.3, 0.3, -0.3, -0.3]}, "relaxation_volume_Å3": {"HSE06": -22.6, "DD-r²SCAN": -22.1, "r²SCAN": -22.0}, "slopes_of_the_formation_energy": {"meV_per_%_of_biaxial_strain": {"(0 0 1), (0 1 0), (1 0 0)": {"HSE06": 174, "DD-r²SCAN": 173, "r²SCAN": 169}}, "meV_per_%_of_strain_under_uniaxial_stress": {"[1 1 0], [1 0 1], [0 1 -1]": {"HSE06": 86, "DD-r²SCAN": 85, "r²SCAN": 82}, "[1 -1 0], [1 0 -1], [0 1 1]": {"HSE06": 77, "DD-r²SCAN": 77, "r²SCAN": 76}}}}, {"charge": -1, "net_spin_μB": 1, "structure_in_HSE06": {"point_group_within_0.04_Å": "m", "in_words": "One Al has 1 N at 1.94 Å and 3 Si at 2.45 to 2.49 Å, and lies 0.48 Å from a site of Si, which in the perfect crystal has 4 neighbours at a mean 2.35 Å. One N has 2 Si at 1.79 Å and 1 Al at 1.94 Å, and lies 0.55 Å from a site of Si, which in the perfect crystal has 4 neighbours at a mean 2.35 Å. The host's other largest moves are Si by 0.37 Å and Si by 0.37 Å. The largest moments, in μB, are 0.46 on Si.", "nearest_atoms_Å": ["Al 0.73 0.46 0.46", "N -0.73 -0.46 -0.46", "Si -1.55 0.50 -1.73", "Si -1.55 -1.72 0.50", "Si -0.31 2.03 2.03", "Si 2.35 1.95 -0.70", "Si 2.35 -0.70 1.95", "Si 1.19 -2.10 -2.10"]}, "Bader_charges_and_volumes_in_HSE06": "Al +2.08 e and 7.1 Å³; N -2.32 e and 19.0 Å³", "elastic_dipole_eV": {"HSE06": [-6.7, -9.8, -9.8, 4.5, -5.2, -5.2], "DD-r²SCAN": [-6.7, -9.7, -9.7, 4.6, -5.3, -5.3], "r²SCAN": [-6.6, -9.6, -9.6, 4.4, -5.2, -5.2]}, "relaxation_volume_Å3": {"HSE06": -14.4, "DD-r²SCAN": -14.0, "r²SCAN": -14.3}, "relaxation_volume_with_the_Fermi_level_at_the_conduction_band_Å3": {"HSE06": -11.5, "DD-r²SCAN": -11.3, "r²SCAN": -11.4}, "slopes_of_the_formation_energy": {"meV_per_%_of_biaxial_strain": {"(0 0 1), (0 1 0)": {"HSE06": 93, "DD-r²SCAN": 92, "r²SCAN": 92}, "(1 0 0)": {"HSE06": 146, "DD-r²SCAN": 145, "r²SCAN": 143}}, "meV_per_%_of_strain_under_uniaxial_stress": {"[1 1 0], [1 0 1]": {"HSE06": 99, "DD-r²SCAN": 100, "r²SCAN": 98}, "[1 -1 0], [1 0 -1]": {"HSE06": -12, "DD-r²SCAN": -14, "r²SCAN": -12}, "[0 1 1]": {"HSE06": 21, "DD-r²SCAN": 19, "r²SCAN": 20}, "[0 1 -1]": {"HSE06": 116, "DD-r²SCAN": 116, "r²SCAN": 114}}}}], "levels": [{"transition": "(0/-1)", "above_the_valence_band_eV": {"HSE06": 1.09, "DD-r²SCAN": 0.93, "r²SCAN": 0.72}, "growth_of_its_distance_from_the_valence_band_meV_per_GPa": {"HSE06": 52, "DD-r²SCAN": 51, "r²SCAN": 49}, "growth_of_its_distance_from_the_conduction_band_meV_per_GPa": {"HSE06": -69, "DD-r²SCAN": -68, "r²SCAN": -66}}], "agreement_of_the_methods": "Each of the defect's volumes and slopes has 3 methods. Of the 14 that aren't close to zero, they agree on every sign, and their range is a median 3% of the largest size. They agree on the order of the charges' volumes.", "series_in_HSE06": {"hydrostatic_pressure": {"volume_change_%": [-1.5, 0.0, 1.5], "pressure_GPa": [1.52, 0.0, -1.42], "band_gap_eV": [1.109, 1.136, 1.162], "charge_0": {"change_in_formation_energy_meV": [-213, 0, 202], "mean_distance_from_N_to_its_3_nearest_Si_Å": [1.943, 1.954, 1.966], "mean_distance_from_Al_to_its_1_nearest_N_Å": [2.102, 2.119, 2.138]}, "charge_-1": {"change_in_formation_energy_meV": [-139, 0, 126], "mean_distance_from_Al_to_its_1_nearest_N_Å": [1.936, 1.943, 1.951], "mean_distance_from_N_to_its_2_nearest_Si_Å": [1.787, 1.79, 1.793]}, "(0/-1)_above_the_valence_band_eV": [1.161, 1.087, 1.01], "notes": ["At -1.5%, (0/-1) lies in the conduction band, so the charge -1 isn't stable in the gap there, though the supercell holds it."]}, "biaxial_strain_on_(0 0 1)_unless_another_is_named": {"strain_%": [-2.0, -1.0, 0.0, 1.0, 2.0], "stress_GPa": [-3.92, -1.9, 0.0, 1.8, 3.49], "volume_change_per_unit_strain": 1.26, "band_gap_eV": [0.89, 1.015, 1.136, 0.965, 0.8], "rise_of_the_valence_top_beyond_its_mean_slope_meV": [97, 46, 0, 86, 169], "what_spin–orbit_coupling_would_add_to_that_rise_meV": [0, 0, 0, -14, -15], "charge_0": {"change_in_formation_energy_meV": [-376, -181, 0, 167, 322], "mean_distance_from_N_to_its_3_nearest_Si_Å": [1.936, 1.945, 1.954, 1.964, 1.972], "mean_distance_from_Al_to_its_1_nearest_N_Å": [2.088, 2.103, 2.119, 2.137, 2.154]}, "charge_-1": {"plane": ["(1 0 0)", "(1 0 0)", null, "(0 0 1)", "(0 0 1)"], "change_in_formation_energy_meV": [-443, -205, 0, -3, -22], "mean_distance_from_Al_to_its_1_nearest_N_Å": [1.941, 1.941, 1.943, 1.952, 1.963], "mean_distance_from_N_to_its_2_nearest_Si_Å": [1.781, 1.785, 1.79, 1.792, 1.794]}, "(0/-1)_above_the_valence_band_eV": [1.02, 1.063, 1.087, 0.917, 0.744], "notes": ["At -2% and -1%, (0/-1) lies in the conduction band, so the charge -1 isn't stable in the gap there, though the supercell holds it."]}, "uniaxial_stress_along_[1 1 0]_unless_another_is_named": {"strain_%": [-1.0, 0.0, 1.0], "stress_GPa": [-1.76, 0.0, 1.7], "volume_change_per_unit_strain": 0.59, "band_gap_eV": [1.027, 1.136, 1.048], "rise_of_the_valence_top_beyond_its_mean_slope_meV": [74, 0, 40], "what_spin–orbit_coupling_would_add_to_that_rise_meV": [-13, 0, -5], "charge_0": {"direction": ["[1 1 0]", null, "[1 -1 0]"], "change_in_formation_energy_meV": [-88, 0, 75], "mean_distance_from_N_to_its_3_nearest_Si_Å": [1.948, 1.954, 1.957], "mean_distance_from_Al_to_its_1_nearest_N_Å": [2.119, 2.119, 2.135]}, "charge_-1": {"direction": ["[0 1 -1]", null, "[1 -1 0]"], "change_in_formation_energy_meV": [-192, 0, -58], "mean_distance_from_Al_to_its_1_nearest_N_Å": [1.941, 1.943, 1.943], "mean_distance_from_N_to_its_2_nearest_Si_Å": [1.785, 1.79, 1.789]}, "(0/-1)_above_the_valence_band_eV": [0.983, 1.087, 0.954]}}, "run_times": ["HSE06 relaxation and search for lower states of the perfect supercell, in the DFT code (256 atoms): 48 s on one H200.", "HSE06 relaxation and search for lower states, in the DFT code, 2 runs (256 atoms): 50 to 53 s each on one H200.", "HSE06 relaxations and searches for lower states under strain of the perfect supercell, in the DFT code, 5 runs (256 atoms): 83 to 147 s each on one H200.", "HSE06 relaxations and searches for lower states under strain, in the DFT code, 2 runs (256 atoms): 324 to 341 s each on one H200.", "HSE06 relaxations and searches for lower states under strain of the perfect supercell, in the DFT code (256 atoms): 84 s on one H100.", "DD-r²SCAN relaxation and search for lower states of the perfect supercell, in the DFT code (256 atoms): 62 s on one H200.", "DD-r²SCAN relaxation and search for lower states, in the DFT code, 2 runs (256 atoms): 59 to 65 s each on one H200.", "r²SCAN relaxation and search for lower states of the perfect supercell, in the DFT code (256 atoms): 229 s on 16 vCPUs (AMD EPYC).", "r²SCAN relaxation and search for lower states, in the DFT code, 2 runs (256 atoms): 259 to 480 s each on 16 vCPUs (Intel Xeon)."]}